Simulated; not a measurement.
{"formula": "FrLiCm2O4", "space_group": "Cmcm", "property": "magnetic ordering temperature, exchange couplings and magnons", "method": {"name": "r²SCAN fit to collinear orders' energies, with a classical Monte Carlo", "program": "The DFT code and UppASD 6.0.2", "known_error": "Our tests had too few crystals with such spins to give its error."}, "notes": ["These values belong to the calculated collinear order, which may well not be the real one, and another order would have others.", "The couplings are from the energies of collinear orders, with the relaxed crystal held. 19 runs were made, in cells of up to 32 atoms. The k-meshes have 16 to 48 points.", "The Curie–Weiss temperature is much rougher than an ordering temperature, and can have the wrong sign where couplings compete.", "With the same couplings, quantum spins S would have mean-field and Curie–Weiss temperatures (S + 1)/S times as large as these classical ones.", "The remaining notes are on the crystal's structure and ground state.", "Nearly all the compounds of Cm and Fr from which the hull is built are copies of like elements' compounds, so a missing competing phase is likelier than usual.", "The gap in r²SCAN is typically 20 to 30% too narrow, by our tests.", "With spin–orbit coupling a gap in r²SCAN is usually too narrow, so it needn't be nearer the real one than the gap without.", "r²SCAN can choose the wrong magnetic order, or give one to a crystal that really has none."], "caution": "Some of these results are doubtful; see the notes after them.", "values": {"neel_temperature_K": null}, "structure": {"cell": {"a": 3.631, "b": 12.376, "c": 11.932}, "sites": [["Fr", "4c", 0, 0.0977, 0.25], ["Li", "4c", 0, 0.8157, 0.25], ["Cm", "8f", 0, 0.366, 0.0567], ["O", "4a", 0, 0, 0], ["O", "4c", 0, 0.3844, 0.25], ["O", "8f", 0, 0.2441, 0.5968]], "relaxed_in": "r²SCAN", "starting_structure": "a guess, made by putting other elements into another crystal's structure, with its cell estimated from like compounds, by learned potentials and a fit to DFT's volumes"}, "ground_state": {"method": "r²SCAN", "program": "dft", "energy_above_hull_meV_per_atom": 0, "magnetic_order": "antiferromagnetic"}, "notes_on_the_results": {"notes": ["Because of the f moments of Cm, none of the figures below is given as a value.", "They are fitted to E = −Σ J e·e over pairs of unit vectors, so a positive J favours parallel spins. There are 10 couplings, out to 7.3 Å, which take in those of longer bonds. The fit has no separate term for 2 bonds within that reach, the shortest at 6.30 Å, so their couplings are either missing or taken in by others. The model lacks a coupling between spins two steps apart along a row of neighbours, at 7.3 Å, which no order in a merely doubled cell can show. The fit misses the energies by 0.02 meV per spin, where those energies span 21 meV per spin. The spins are Cm 7.0 μB, by the orders' net moments. Spin–orbit coupling is left out, and the functional describes the f moments of Cm badly, so what follows may be far from the truth.", "The chief couplings in meV, each with the first atom's number of such neighbours and how their spins lie: Cm–Cm −2.00 (1 at 3.58 Å, opposed), −4.92 (2 at 3.63 Å, opposed), −7.78 (2 at 3.66 Å, half opposed), −0.80 (1 at 4.61 Å, opposed), −0.41 (2 at 5.10 Å, parallel), −0.05 (2 at 5.87 Å, parallel), −0.05 (4 at 6.45 Å, half opposed), −0.02 (2 at 6.83 Å, parallel), −0.03 (4 at 6.87 Å, half opposed), −0.03 (1 at 7.32 Å, opposed).", "All of one atom's couplings add up to: Cm +11.7 meV. In such a sum each counts as positive where it favours this order. In the model, parallel spins lie 21 meV per spin above this order, with the structure held.", "Cooled in UppASD, the model ends in a spiral or canted state, 1.6 meV per spin below this order. That gain is 21.7% of the cooled state's energy. In that state the Cm–Cm pairs at 3.66 Å that are parallel in this order have a mean cosine of −0.42, and the Cm–Cm pairs at 3.66 Å that are opposed in this order have a mean cosine of −0.45.", "In a classical Monte Carlo (UppASD) the cooled state orders at 20 K, against 58 K in mean field. That state isn't the collinear order that was calculated. The Curie–Weiss temperature is −114 K for these classical spins.", "The remaining notes are on the crystal's structure and ground state.", "The ground state's band edges weren't searched for again with spin–orbit coupling, so its gap with that may be too wide."]}, "run_times": {"this_property": ["r²SCAN single point, 10 runs (32 atoms, spin-polarised): from 24 s (40 k-points) to 71 s (20 k-points) on 16 vCPUs, summing to 6.6 min.", "r²SCAN single point, 9 runs (spin-polarised): from 68 s (16 atoms, 48 k-points) to 3.0 min (32 atoms, 16 k-points) on 4 vCPUs (Intel Xeon), summing to 20 min.", "UppASD, classical Heisenberg Monte Carlo temperature scan with the model's ground state (8 spins and 84 couplings per cell, supercells of some thousands of spins): 29 s on 16 vCPUs (Intel Xeon).", "Together these used 3.3 vCPU-hours."]}}